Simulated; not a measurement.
{"series": "Pairs of Zn on a site of Sn with a defect on a site of O in rutile SnO2, at the charge 0", "what_changes": "the partner", "about": "These values are gathered from the members' own records, and the series may have further members that aren't given here. A pair of members is compared in the methods that have both. The methods disagree on it if two put it in opposite orders, each by more than any stated margin, and it's otherwise too close to tell if one is within that margin. Signs are counted likewise. A percentage is null where the mean size is within the margin. Agreement between methods doesn't show that they're right.", "quantities": [{"quantity": "the relaxation volume, in Å³", "methods_and_checks": ["Plane-wave PAW DFT, from supercells' stresses, with each method on its own lattice. Against measurements, and as a share of their mean size, HSE06 missed the volumes of 12 dopants in Si, Ge, GaAs and diamond by 20% on average, the pressure shifts of 16 levels in Si, Ge, GaAs and InP by 19%, and the traceless dipoles of 6 defects in Si and diamond by 26%, with every clear sign right. Most of those levels' shifts are largely the band's own. No other host was checked, and so no oxide or nitride."], "members": [{"member": "F on a site of O", "HSE06": 2.6, "DD-r²SCAN": 2.1, "HSEsol": 1.9}, {"member": "N on a site of O", "HSE06": 3.6, "DD-r²SCAN": 3.0, "r²SCAN": 2.9}, {"member": "a vacancy of O", "HSE06": 1.1, "DD-r²SCAN": 0.7, "r²SCAN": 0.4, "HSEsol": 0.5}], "agreement": {"margin": 0.7, "all methods": {"on_each_member's_sign": {"agree": 2, "disagree": 0, "too_close_to_tell": 1}, "on_each_pair's_order": {"agree": 3, "disagree": 0}}, "DD-r²SCAN against HSE06": {"on_each_member's_sign": {"agree": 2, "disagree": 0, "too_close_to_tell": 1}, "on_each_pair's_order": {"agree": 3, "disagree": 0}, "mean_difference": -0.5, "mean_absolute_difference_as_percent_of_the_mean_size": 20.5, "mean_absolute_difference_in_changes_between_members_as_percent_of_their_mean_size": 8.0}, "HSEsol against HSE06": {"on_each_member's_sign": {"agree": 1, "disagree": 0, "too_close_to_tell": 1}, "on_each_pair's_order": {"agree": 1, "disagree": 0}, "mean_difference": -0.65, "mean_absolute_difference_as_percent_of_the_mean_size": 35.1, "mean_absolute_difference_in_changes_between_members_as_percent_of_their_mean_size": 6.7}, "r²SCAN against HSE06": {"on_each_member's_sign": {"agree": 1, "disagree": 0, "too_close_to_tell": 1}, "on_each_pair's_order": {"agree": 1, "disagree": 0}, "mean_difference": -0.7, "mean_absolute_difference_as_percent_of_the_mean_size": 29.8, "mean_absolute_difference_in_changes_between_members_as_percent_of_their_mean_size": 0.0}}}]}